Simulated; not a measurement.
{"formula": "Ti2O(PO4)2", "space_group": "C2/m", "property": "band gap", "method": {"name": "HSE06, without phonons or spin–orbit coupling, but for the values that name the coupling", "program": "dft"}, "notes": ["HSE06's band edges were sought on its k-mesh, at points where the ground state's bands lie at or near their edges, and where its own levels pointed to a narrower gap. So a place that symmetry doesn't fix is usually taken from those bands, and is only rough.", "Coordinates of k are in the reciprocal axes of the conventional cell."], "values": {"band_gap_eV": 4.28, "gap_type": "indirect", "valence_top_at": "zone-boundary point k = (1, 0, 0)", "conduction_bottom_at": "near k = (0.17, 0.53, 0.27)", "least_direct_gap_eV": 4.4, "least_direct_gap_at": "zone-boundary point k = (1, 0, 0)", "band_gap_with_spin_orbit_eV": 4.28}, "structure": {"cell": {"a": 13.133, "b": 6.316, "c": 9.647, "beta": 131.81}, "sites": [["Ti", "4i", 0.0533, 0, 0.4053], ["Ti", "4i", 0.3163, 0, 0.8604], ["P", "4i", 0.1685, 0, 0.0391], ["P", "4i", 0.4074, 0, 0.6577], ["O", "4i", 0.0249, 0, 0.8448], ["O", "4i", 0.1143, 0, 0.659], ["O", "4i", 0.2616, 0, 0.5887], ["O", "4i", 0.2765, 0, 0.0219], ["O", "4i", 0.4851, 0, 0.8687], ["O", "8j", 0.0665, 0.3049, 0.4051], ["O", "8j", 0.1841, 0.1972, 0.1444]], "relaxed_in": "r²SCAN", "starting_structure": "a guess, made by putting other elements into another crystal's structure, and relaxing or resizing it with learned potentials"}, "ground_state": {"method": "r²SCAN", "program": "dft", "energy_above_hull_meV_per_atom": 0, "band_gap_eV": 3.04, "magnetic_order": "none"}, "notes_on_the_results": {"notes": ["Spin–orbit coupling doesn't change the gap in r²SCAN on this structure, and so is taken not to change HSE06's."], "on_the_method": {"known_error": "In our tests on 35 oxides of early transition metals to which it gave over 4 eV, HSE06's gap was always wider than the measured one, mostly an edge of absorption, by 1.0 eV on average."}}, "run_times": {"this_property": ["HSE06 single point with band energies (26 atoms, 18 k-points, bands at 6 k-points): 36 s on 16 vCPUs (AMD EPYC).", "r²SCAN+SOC single point with band energies (26 atoms, 36 k-points, with a search for the band edges over many further k-points): 29 s on 16 vCPUs (AMD EPYC).", "Together these used 17 vCPU-minutes.", "Of these, the runs added for a study of the band edges with spin–orbit coupling (methods run: r²SCAN+SOC) used 7.7 vCPU-minutes.", "A calculation may also rest on runs that weren't added for it."]}}